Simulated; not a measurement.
{"property": "how strain changes a point defect's energies", "host": "silicon", "formula": "Si", "defect": "S on a site of Si paired with an interstitial Ni", "symbol": "S_Si–Ni_i", "method": "Plane-wave PAW DFT in our DFT code, in a supercell of 256 sites with one k-point away from Γ, Gaussian smearing of 0.01 eV and no symmetry, at 0 K and without vibrations, dispersion or spin–orbit coupling. Each charge starts from its own lowest site, structure and spin, which a search of many sites, rebonded shapes and random moves had found in r²SCAN and HSE06, without strain and with an older build. Other low shapes or spins were tried again here, and any that came lower was taken. HSE06 relaxed the atoms to 0.005 eV/Å without strain, and to 0.01 at each strain of the series. DD-r²SCAN and r²SCAN each moved the atoms again, without strain. Each method has its own lattice and elastic constants, and its cutoff's middle is 390 eV in HSE06, 570 eV in DD-r²SCAN and 570 eV in r²SCAN. DD-r²SCAN is a dielectric-dependent global hybrid on r²SCAN, whose 8.5% of exact exchange is the inverse of r²SCAN's optical permittivity. G₀W₀ gives only the slope of the host's gap, on r²SCAN's orbitals and lattice and among 6×6×6 k-points, and warned that its gap or screening isn't converged. Each relaxed cell was searched for lower electronic states, with an open shell's net spin held. A strained one starts from the unstrained structure and magnetic order, so another form may come lower under strain. Dipoles come from the stress less the perfect supercell's, averaged over the defect's own symmetry. Charged formation energies have Kumagai and Oba's correction, with r²SCAN's static permittivity and its slope in the strain. Their dipoles take the band edge's own slope, in place of the program's estimated offset.", "known_error": "Against measurements, and as a share of their mean size, HSE06 missed the volumes of 12 dopants in Si, Ge, GaAs and diamond by 20% on average, the pressure shifts of 16 levels in Si, Ge, GaAs and InP by 19%, and the traceless dipoles of 6 defects in Si and diamond by 26%, with every clear sign right. Most of those levels' shifts are largely the band's own. No other host was checked, and so no oxide or nitride.", "definitions": "Strain and stress are positive in tension. The conventional cell's a lies along x and its b in the plane of x and y, and tensors are listed as xx, yy, zz, yz, xz and xy. The elastic dipole is minus the formation energy's slope in the strain, with the atoms' chemical potentials fixed. The relaxation volume is that energy's slope in the pressure, where 1 Å³ is 6.24 meV/GPa. It's the crystal's change of volume at a fixed number of sites. An atom's listed neighbours are only its nearest, and may leave out bonds that are over about a tenth longer. A charged defect's values depend on where its electrons go, and have the Fermi level tied to the valence band's top unless they name the conduction band. Where a strain splits either edge, dipoles and slopes take its mean, while the series takes the highest valence state and the lowest conduction one. Under biaxial strain the crystal is a film on the named plane with a free face, and under uniaxial stress a bar along the named direction with free sides, both by linear elasticity. Slopes are for the printed orientation under each equivalent plane or direction. The series takes at each sign the one that lowers the energy most, as if the defect could turn. Each charge is oriented and turned by itself, so the difference of two charges' printed slopes needn't be a level's.", "notes": ["By the search it can also take the charge -1, at which it wasn't strained."], "host_crystal": {"space_group": "Fd-3m", "a_b_c_Å": {"HSE06": [5.439, 5.439, 5.439], "DD-r²SCAN": [5.438, 5.438, 5.438], "r²SCAN": [5.444, 5.444, 5.444]}, "volume_per_atom_Å3": {"HSE06": 20.11, "DD-r²SCAN": 20.1, "r²SCAN": 20.17}, "bulk_modulus_GPa": {"HSE06": 98, "DD-r²SCAN": 99, "r²SCAN": 97}, "elastic_constants_in_HSE06_GPa": {"C11": 169, "C12": 63, "C44": 81}, "band_gap_eV": {"HSE06": 1.14, "DD-r²SCAN": 1.13, "r²SCAN": 0.77}, "gap_under_pressure_meV_per_GPa": {"HSE06": -17.8, "DD-r²SCAN": -17.0, "r²SCAN": -17.7, "G₀W₀": -15.4}, "dipole_to_add_per_unit_charge_for_the_conduction_band_in_HSE06_eV": [-1.7, -1.7, -1.7, 0.0, 0.0, 0.0]}, "states": [{"charge": 2, "net_spin_μB": 0, "structure_in_HSE06": {"point_group_within_0.04_Å": "1", "in_words": "One S has 1 Ni at 2.14 Å, 2 Si at 2.31 to 2.35 Å and 1 Si at 2.55 Å, and lies 0.24 Å from a site of Si, which in the perfect crystal has 4 neighbours at a mean 2.35 Å. One Ni lies between the sites, with 1 S at 2.14 Å, 2 Si at 2.25 to 2.30 Å and 3 Si at 2.46 to 2.57 Å.", "nearest_atoms_Å": ["S -0.32 -0.19 1.00", "Ni 0.32 0.19 -1.00", "Si 1.26 -1.83 -0.71", "Si -1.74 1.15 -0.63", "Si 1.12 1.10 2.26", "Si -1.65 -1.70 2.22", "Si 2.54 -0.29 -1.95", "Si -0.22 2.46 -1.92", "Si 1.10 1.04 -3.31"]}, "Bader_charges_and_volumes_in_HSE06": "S -1.15 e and 24.2 Å³; Ni -0.11 e and 13.8 Å³", "elastic_dipole_eV": {"HSE06": [3.5, 3.8, 5.3, 2.3, 0.4, -0.6], "DD-r²SCAN": [3.4, 3.7, 5.4, 2.4, 0.8, -0.4], "r²SCAN": [3.5, 3.9, 5.5, 2.5, 0.9, -0.4]}, "relaxation_volume_Å3": {"HSE06": 6.9, "DD-r²SCAN": 6.8, "r²SCAN": 7.1}, "relaxation_volume_with_the_Fermi_level_at_the_conduction_band_Å3": {"HSE06": 1.2, "DD-r²SCAN": 1.3, "r²SCAN": 1.4}, "slopes_of_the_formation_energy": {"meV_per_%_of_biaxial_strain": {"(0 0 1)": {"HSE06": -33, "DD-r²SCAN": -32, "r²SCAN": -34}, "(0 1 0)": {"HSE06": -60, "DD-r²SCAN": -61, "r²SCAN": -62}, "(1 0 0)": {"HSE06": -65, "DD-r²SCAN": -66, "r²SCAN": -67}}, "meV_per_%_of_strain_under_uniaxial_stress": {"[1 1 0]": {"HSE06": -9, "DD-r²SCAN": -11, "r²SCAN": -12}, "[1 -1 0]": {"HSE06": -22, "DD-r²SCAN": -20, "r²SCAN": -20}, "[1 0 -1]": {"HSE06": -24, "DD-r²SCAN": -20, "r²SCAN": -19}, "[0 1 1]": {"HSE06": -56, "DD-r²SCAN": -57, "r²SCAN": -58}, "[1 0 1]": {"HSE06": -32, "DD-r²SCAN": -37, "r²SCAN": -38}, "[0 1 -1]": {"HSE06": -6, "DD-r²SCAN": -5, "r²SCAN": -6}}}}, {"charge": 1, "net_spin_μB": 1, "structure_in_HSE06": {"point_group_within_0.04_Å": "1", "in_words": "One S has 1 Ni at 2.22 Å, 2 Si at 2.27 to 2.31 Å and 1 Si at 2.48 Å, and lies 0.42 Å from a site of Si, which in the perfect crystal has 4 neighbours at a mean 2.35 Å. One Ni lies between the sites, with 1 S at 2.22 Å, 2 Si at 2.26 to 2.28 Å and 3 Si at 2.47 to 2.60 Å. The host's other largest moves are Si by 0.33 Å. The largest moments, in μB, are 0.29 on Ni and 0.19 on Si.", "nearest_atoms_Å": ["S -0.35 -0.14 1.04", "Ni 0.35 0.14 -1.04", "Si -1.66 1.08 -0.67", "Si 1.17 1.07 2.22", "Si 1.33 -1.92 -0.85", "Si -1.58 -1.72 2.18", "Si -0.13 2.37 -1.97", "Si 2.62 -0.37 -2.03", "Si 1.19 0.97 -3.36"]}, "Bader_charges_and_volumes_in_HSE06": "S -1.22 e and 24.3 Å³; Ni -0.13 e and 14.2 Å³", "elastic_dipole_eV": {"HSE06": [2.4, 3.3, 6.7, 4.5, -1.6, -1.5], "DD-r²SCAN": [1.9, 3.0, 6.4, 4.2, -0.9, -1.0], "r²SCAN": [1.8, 2.7, 6.3, 3.5, -0.3, -0.6]}, "relaxation_volume_Å3": {"HSE06": 6.7, "DD-r²SCAN": 6.0, "r²SCAN": 6.0}, "relaxation_volume_with_the_Fermi_level_at_the_conduction_band_Å3": {"HSE06": 3.9, "DD-r²SCAN": 3.3, "r²SCAN": 3.1}, "slopes_of_the_formation_energy": {"meV_per_%_of_biaxial_strain": {"(0 0 1)": {"HSE06": -8, "DD-r²SCAN": -2, "r²SCAN": 2}, "(0 1 0)": {"HSE06": -66, "DD-r²SCAN": -61, "r²SCAN": -62}, "(1 0 0)": {"HSE06": -82, "DD-r²SCAN": -79, "r²SCAN": -77}}, "meV_per_%_of_strain_under_uniaxial_stress": {"[1 1 0]": {"HSE06": 13, "DD-r²SCAN": 10, "r²SCAN": 7}, "[1 -1 0]": {"HSE06": -20, "DD-r²SCAN": -11, "r²SCAN": -5}, "[1 0 -1]": {"HSE06": -48, "DD-r²SCAN": -38, "r²SCAN": -32}, "[0 1 1]": {"HSE06": -86, "DD-r²SCAN": -82, "r²SCAN": -73}, "[1 0 1]": {"HSE06": -14, "DD-r²SCAN": -19, "r²SCAN": -26}, "[0 1 -1]": {"HSE06": 9, "DD-r²SCAN": 8, "r²SCAN": 2}}}}, {"charge": 0, "net_spin_μB": 0, "structure_in_HSE06": {"point_group_within_0.04_Å": "m", "in_words": "One S lies between the sites, with 1 Ni at 2.15 Å and 3 Si at 2.22 to 2.37 Å. One Ni lies between the sites, with 1 S at 2.15 Å and 3 Si at 2.27 to 2.37 Å. A site of Si, which in the perfect crystal has 4 neighbours at a mean 2.35 Å, is empty, with 1 Si at 2.26 Å and 3 Si at 2.41 to 2.56 Å from its middle.", "nearest_atoms_Å": ["S 0.75 0.01 0.75", "Ni -0.73 0.51 -0.73", "Si 1.48 -1.95 1.48", "Si -1.40 -1.66 -1.40", "Si -1.35 0.87 1.43", "Si 1.43 0.87 -1.35"]}, "Bader_charges_and_volumes_in_HSE06": "S -1.19 e and 21.8 Å³; Ni -0.26 e and 14.4 Å³", "elastic_dipole_eV": {"HSE06": [4.7, -4.0, 4.7, 2.1, 8.9, 2.1], "DD-r²SCAN": [5.0, -4.3, 5.0, 2.0, 9.4, 2.0], "r²SCAN": [5.0, -4.3, 5.0, 1.8, 9.3, 1.8]}, "relaxation_volume_Å3": {"HSE06": 2.9, "DD-r²SCAN": 3.1, "r²SCAN": 3.2}, "slopes_of_the_formation_energy": {"meV_per_%_of_biaxial_strain": {"(0 0 1), (1 0 0)": {"HSE06": 28, "DD-r²SCAN": 29, "r²SCAN": 30}, "(0 1 0)": {"HSE06": -124, "DD-r²SCAN": -131, "r²SCAN": -132}}, "meV_per_%_of_strain_under_uniaxial_stress": {"[1 1 0], [0 1 1]": {"HSE06": -9, "DD-r²SCAN": -7, "r²SCAN": -6}, "[1 -1 0], [0 1 -1]": {"HSE06": 35, "DD-r²SCAN": 35, "r²SCAN": 34}, "[1 0 -1]": {"HSE06": 37, "DD-r²SCAN": 38, "r²SCAN": 37}, "[1 0 1]": {"HSE06": -153, "DD-r²SCAN": -161, "r²SCAN": -161}}}}], "levels": [{"transition": "(+2/+1)", "above_the_valence_band_eV": {"HSE06": 0.47, "DD-r²SCAN": 0.39, "r²SCAN": 0.16}, "growth_of_its_distance_from_the_valence_band_meV_per_GPa": {"HSE06": -1, "DD-r²SCAN": -5, "r²SCAN": -7}, "growth_of_its_distance_from_the_conduction_band_meV_per_GPa": {"HSE06": -17, "DD-r²SCAN": -12, "r²SCAN": -11}}, {"transition": "(+1/0)", "above_the_valence_band_eV": {"HSE06": 0.51, "DD-r²SCAN": 0.5, "r²SCAN": 0.3}, "growth_of_its_distance_from_the_valence_band_meV_per_GPa": {"HSE06": -24, "DD-r²SCAN": -18, "r²SCAN": -18}, "growth_of_its_distance_from_the_conduction_band_meV_per_GPa": {"HSE06": 6, "DD-r²SCAN": 1, "r²SCAN": 0}}], "agreement_of_the_methods": "Each of the defect's volumes and slopes has 3 methods. Of the 31 that aren't close to zero, they differ on the sign of 1 (the shift of (+1/0) from the conduction band), and their range is a median 14% of the largest size. They agree on the order of the charges' volumes. A repeat with r²SCAN in VASP gave no value of the relaxation volume of the charge 0. Its run didn't finish.", "series_in_HSE06": {"hydrostatic_pressure": {"volume_change_%": [-1.5, 0.0, 1.5], "pressure_GPa": [1.52, 0.0, -1.42], "band_gap_eV": [1.109, 1.136, 1.162], "charge_+2": {"change_in_formation_energy_meV": [65, 0, -64], "the_same_at_the_conduction_band_meV": [11, 0, -12], "mean_distance_from_S_to_its_1_nearest_Ni_Å": [2.142, 2.143, 2.144], "mean_distance_from_Ni_to_its_1_nearest_S_Å": [2.142, 2.143, 2.144]}, "charge_+1": {"change_in_formation_energy_meV": [61, 0, -65], "the_same_at_the_conduction_band_meV": [34, 0, -39], "mean_distance_from_S_to_its_1_nearest_Ni_Å": [2.231, 2.219, 2.201], "mean_distance_from_Ni_to_its_1_nearest_S_Å": [2.231, 2.219, 2.201]}, "charge_0": {"change_in_formation_energy_meV": [25, 0, -29], "mean_distance_from_S_to_its_1_nearest_Ni_Å": [2.154, 2.148, 2.14], "mean_distance_from_Ni_to_its_1_nearest_S_Å": [2.154, 2.148, 2.14]}, "(+2/+1)_above_the_valence_band_eV": [0.469, 0.473, 0.472], "(+1/0)_above_the_valence_band_eV": [0.478, 0.514, 0.55]}, "biaxial_strain_on_(0 0 1)_unless_another_is_named": {"strain_%": [-2.0, -1.0, 0.0, 1.0, 2.0], "stress_GPa": [-3.92, -1.9, 0.0, 1.8, 3.49], "volume_change_per_unit_strain": 1.26, "band_gap_eV": [0.89, 1.015, 1.136, 0.965, 0.799], "rise_of_the_valence_top_beyond_its_mean_slope_meV": [97, 46, 0, 86, 169], "what_spin–orbit_coupling_would_add_to_that_rise_meV": [0, 0, 0, -14, -16], "charge_+2": {"plane": ["(0 0 1)", "(0 0 1)", null, "(1 0 0)", "(1 0 0)"], "change_in_formation_energy_meV": [240, 120, 0, 100, 184], "the_same_at_the_conduction_band_meV": [-252, -122, 0, -242, -490], "mean_distance_from_S_to_its_1_nearest_Ni_Å": [2.15, 2.146, 2.143, 2.145, 2.147], "mean_distance_from_Ni_to_its_1_nearest_S_Å": [2.15, 2.146, 2.143, 2.145, 2.147]}, "charge_+1": {"plane": ["(0 0 1)", "(0 0 1)", null, "(1 0 0)", "(1 0 0)"], "change_in_formation_energy_meV": [78, 45, 0, -5, -29], "the_same_at_the_conduction_band_meV": [-168, -76, 0, -176, -366], "mean_distance_from_S_to_its_1_nearest_Ni_Å": [2.254, 2.237, 2.219, 2.218, 2.216], "mean_distance_from_Ni_to_its_1_nearest_S_Å": [2.254, 2.237, 2.219, 2.218, 2.216]}, "charge_0": {"plane": ["(0 0 1)", "(0 0 1)", null, "(0 1 0)", "(0 1 0)"], "change_in_formation_energy_meV": [-102, -39, 0, -130, -269], "mean_distance_from_S_to_its_1_nearest_Ni_Å": [2.155, 2.152, 2.148, 2.142, 2.138], "mean_distance_from_Ni_to_its_1_nearest_S_Å": [2.155, 2.152, 2.148, 2.142, 2.138]}, "(+2/+1)_above_the_valence_band_eV": [0.311, 0.398, 0.473, 0.368, 0.26], "(+1/0)_above_the_valence_band_eV": [0.335, 0.43, 0.514, 0.389, 0.274]}, "uniaxial_stress_along_[1 1 0]_unless_another_is_named": {"strain_%": [-1.0, 0.0, 1.0], "stress_GPa": [-1.76, 0.0, 1.7], "volume_change_per_unit_strain": 0.59, "band_gap_eV": [1.027, 1.136, 1.048], "rise_of_the_valence_top_beyond_its_mean_slope_meV": [74, 0, 40], "what_spin–orbit_coupling_would_add_to_that_rise_meV": [-13, 0, -5], "charge_+2": {"direction": ["[0 1 -1]", null, "[0 1 1]"], "change_in_formation_energy_meV": [149, 0, 17], "the_same_at_the_conduction_band_meV": [-69, 0, -159], "mean_distance_from_S_to_its_1_nearest_Ni_Å": [2.142, 2.143, 2.145], "mean_distance_from_Ni_to_its_1_nearest_S_Å": [2.142, 2.143, 2.145]}, "charge_+1": {"direction": ["[1 1 0]", null, "[0 1 1]"], "change_in_formation_energy_meV": [58, 0, -54], "the_same_at_the_conduction_band_meV": [-51, 0, -142], "mean_distance_from_S_to_its_1_nearest_Ni_Å": [2.22, 2.219, 2.216], "mean_distance_from_Ni_to_its_1_nearest_S_Å": [2.22, 2.219, 2.216]}, "charge_0": {"direction": ["[1 0 -1]", null, "[1 0 1]"], "change_in_formation_energy_meV": [-40, 0, -157], "mean_distance_from_S_to_its_1_nearest_Ni_Å": [2.156, 2.148, 2.15], "mean_distance_from_Ni_to_its_1_nearest_S_Å": [2.156, 2.148, 2.15]}, "(+2/+1)_above_the_valence_band_eV": [0.382, 0.473, 0.402], "(+1/0)_above_the_valence_band_eV": [0.416, 0.514, 0.411]}}, "run_times": ["HSE06 relaxation and search for lower states of the perfect supercell, in our DFT code (256 atoms): 30 s on one H200.", "HSE06 relaxation and search for lower states, in our DFT code, 3 runs (257 atoms): 50 to 63 s each on one H100.", "HSE06 relaxations and searches for lower states under strain of the perfect supercell, in our DFT code, 3 runs (256 atoms): 59 to 105 s each on one H100.", "HSE06 relaxations and searches for lower states under strain of the perfect supercell, in our DFT code, 6 runs (256 atoms): 56 to 110 s each on one H200.", "HSE06 relaxations and searches for lower states under strain, in our DFT code, 3 runs (257 atoms): 328 to 377 s each on one H100.", "r²SCAN relaxation and search for lower states of the perfect supercell, in our DFT code (256 atoms): 229 s on 16 vCPUs (AMD EPYC).", "r²SCAN relaxation, in our DFT code, 2 runs (257 atoms): 413 to 551 s each on 16 vCPUs (AMD EPYC 9755).", "DD-r²SCAN relaxation and search for lower states of the perfect supercell, in our DFT code (256 atoms): 62 s on one H200.", "DD-r²SCAN relaxation and search for lower states, in our DFT code, 3 runs (257 atoms): 86 to 104 s each on one H100.", "r²SCAN relaxation and search for lower states, in our DFT code, 3 runs (257 atoms): 747 to 1,074 s each on 16 vCPUs (AMD EPYC 9755)."]}